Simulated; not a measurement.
{"material": "Pnnm Bi₂O₂S(021) on P-3m1 CaMg₂Sb₂(0001)", "family": "junctions of semiconductors and insulators", "design": {"substrate": "CaMg2Sb2", "film": "Bi2O2S", "fit": 1}, "method": "One abrupt interface between two stoichiometric slabs in vacuum, at 0 K, with the film strained to the substrate. Indices are on the axes of each space group's standard setting. Each crystal was relaxed beforehand in r²SCAN+rVV10 in VASP. The learned potential PET-MAD ranked its faces and endings, and with D3 chose the arrangement, and but for magnetic metals and some other magnets set the film's thinning and inner displacements and each slab's far face, which DFT holds as they are. r²SCAN+rVV10 in our DFT code (PAW, 480 eV, dipole correction) relaxed up to 6 Å on each side of the interface, and the same atoms of each slab alone, for up to three pairs of endings. The values are those of the pair with the highest work of separation less the cost of its two cuts, which is the potential's less what the bare slabs gain in DFT. Band edges are those of the unstrained bulk crystals in HSE06, plus any spin–orbit shift, lined up by the atoms' potentials in each slab's middle, and followed to the interface along any field there. The spin–orbit shifts of Bi₂O₂S are HSE06's own, on that build. They're how far the whole zone's edges move, against the mean potential, when the coupling is turned on. The spin–orbit shifts of CaMg₂Sb₂ are from r²SCAN in VASP.", "check_against_measurements": {"summary": "The valence offsets were compared with published measurements on 103 pairs, whatever face was measured, and the conduction offsets on 40, many of them derived from measured gaps. They were 0.91 and 0.93 eV off (root mean square). Half of the valence offsets were within 0.38 eV, but 19 missed by over 1 eV, and the worst by 3.9 eV. Sorted afterwards, those with a face that is said to be made neutral by a partly filled plane, or with a warning of a field, did no better than predicting no change, and those with a gap of over 6 eV were about 1.2 eV off. The work and the dipole are unchecked. About a fifth of the library was added after this comparison: most of its magnets, ordered alloys and semimetals, every crystal of over 24 atoms, and those with Pr, Nd or a noble gas.", "properties": {"valence offset": {"bar": "missed, with a mean error in a change of 0.92 eV, against a bar of 0.35 and 1.76 for predicting no change", "least_change_taken_as_resolved": "0.95 eV"}, "conduction offset": {"bar": "missed, with a mean error in a change of 0.70 eV, against a bar of 0.35 and 1.42 for predicting no change", "least_change_taken_as_resolved": "0.95 eV"}}}, "warnings": ["Nothing tests how far the two crystals would react in time, or whether this interface could be grown. Other faces, endings or oxygen contents can give very different values."], "caution": "Some of these results are doubtful; see the notes after them.", "substrate": {"formula": "CaMg2Sb2", "space_group": "P-3m1", "lattice_lengths_A": [4.652, 4.652, 7.538], "face": "(0001)", "cells_in_the_ending": 1, "outer_planes_before_relaxing": "Mg, Sb at 0.9 Å, Ca at 2.8 Å", "on_the_relaxed_bare_face": "each element's outermost atom lies at a depth of 0.0 Å for Mg, 0.6 Å for Sb and 2.6 Å for Ca", "hse06_gap_eV": 1.17, "r2scan_rvv10_gap_without_spin_orbit_coupling_eV": 1.15, "spin_orbit_coupling_included": true, "bare_ionisation_energy_eV": 3.88, "bare_electron_affinity_eV": 2.71}, "film": {"formula": "Bi2O2S", "space_group": "Pnnm", "lattice_lengths_A": [3.871, 11.922, 3.836], "face": "(021)", "cells_in_the_ending": 1, "outer_planes_before_relaxing": "Bi, O₂S at 0.7 Å, Bi₂ at 1.5 Å, O₂S at 2.3 Å (the cut goes through a plane of Bi₂, and leaves it partly filled, with Bi)", "on_the_relaxed_bare_face": "each element's outermost atom lies at a depth of 0.0 Å for Bi, 0.4 Å for O and 0.6 Å for S", "note": "The lattice lengths are the unstrained crystal's, and the bare levels the strained film's.", "hse06_gap_eV": 1.23, "r2scan_rvv10_gap_without_spin_orbit_coupling_eV": 1.17, "spin_orbit_coupling_included": true, "bare_ionisation_energy_eV": 5.38, "bare_electron_affinity_eV": 4.15}, "fit": "2 cells of Bi₂O₂S(021) on 6 of CaMg₂Sb₂(0001), with [100] along [1-100], in 112.4 Å² and 230 atoms; the film is strained by +4.1% and −1.6% in the plane and −0.6% along its normal", "values": {"valence_offset_eV": null, "conduction_offset_eV": null, "work_of_separation_J_per_m2": 0.96, "shortest_distance_across_A": 1.92, "interface_dipole_eV": null, "alignment": null}, "standard_errors": {"valence_offset_eV": null, "conduction_offset_eV": null, "interface_dipole_eV": null}, "definitions": {"valence_offset_eV": "The film's valence edge less the substrate's.", "conduction_offset_eV": "The film's conduction edge less the substrate's.", "work_of_separation_J_per_m2": "The energy to part the interface into two relaxed slabs, with the film still strained.", "shortest_distance_across_A": "The shortest distance between an atom of the substrate and one of the film.", "interface_dipole_eV": "How far joining raises the film's levels against the substrate's, from where a common vacuum level puts them.", "standard_errors": "Rough allowances for tied endings, a field in a slab, charge in r²SCAN's bands or a semimetal's gap on the k-mesh. They aren't statistical, and leave out the method's own error."}, "search": ["the learned potential PET-MAD, with D3's dispersion, relaxed 32 placings, and has a work of separation of 1.00 J/m² for this one", "CaMg₂Sb₂ ends, before relaxing and in one cell of its face, in Mg, Sb at 0.9 Å, Ca at 2.8 Å", "Bi₂O₂S ends, before relaxing and in one cell of its face, in Bi, O₂S at 0.7 Å, Bi₂ at 1.5 Å, O₂S at 2.3 Å (the cut goes through a plane of Bi₂, and leaves it partly filled, with Bi)"], "other_endings": [], "bonding": "shortest distance across 1.92 Å (O–Mg, the film's atom first); contacts within 1.17 times their covalent radii and 0.7 Å of both atoms' shortest: O–Mg 3.6 per nm² at 1.92–2.06 Å, S–Mg 0.9 per nm² at 2.52 Å, Bi–Sb 1.8 per nm² at 2.90–2.94 Å", "structure": {"cell_A": [[0.0, 8.057, 0.0], [-13.955, 0.0, 0.0], [0.0, 0.0, 57.6]], "symbols": "Mg Sb Ca Sb Mg Mg Sb Ca Sb Mg Mg Sb Ca Sb Mg Mg Sb Ca Sb Mg Mg Sb Ca Sb Mg Mg Sb Ca Sb Mg Mg Sb Ca Sb Mg Mg Sb Ca Sb Mg Mg Sb Ca Sb Mg Mg Sb Ca Sb Mg Mg Sb Ca Sb Mg Mg Sb Ca Sb Mg Mg Sb Ca Sb Mg Mg Sb Ca Sb Mg Mg Sb Ca Sb Mg Mg Sb Ca Sb Mg Mg Sb Ca Sb Mg Mg Sb Ca Sb Mg Bi O S O Bi Bi O S O Bi Bi O S O Bi Bi O S O Bi Bi O S O Bi Bi O S O Bi Bi O S O Bi Bi O S O Bi Bi O S O Bi Bi O S O Bi Bi O S O Bi Bi O S O Bi Bi O S O Bi Bi O S O Bi Bi O S O Bi Bi O S O Bi Bi O S O Bi Bi O S O Bi Bi O S O Bi Bi O S O Bi Bi O S O Bi Bi O S O Bi Bi O S O Bi Bi O S O Bi Bi O S O Bi Bi O S O Bi Bi O S O Bi Bi O S O Bi", "substrate_atoms": 90, "positions_from_the_learned_potential_A": [[-6.98, 1.35, 6.81], [-9.3, 2.69, 7.41], [-9.3, 0.0, 9.36], [-6.98, 1.34, 11.19], [-9.3, 2.69, 12.12], [-6.98, 1.34, 14.09], [-9.3, 2.69, 15.02], [-9.3, 0.0, 16.87], [-6.98, 1.34, 18.73], [-9.3, 2.69, 19.65], [-6.98, 1.34, 21.63], [-9.34, 2.66, 22.54], [-9.21, 7.97, 24.41], [-7.0, 1.22, 26.12], [-9.09, 2.59, 27.37], [-9.31, 5.38, 6.81], [-11.63, 6.72, 7.41], [-11.63, 4.03, 9.36], [-9.3, 5.37, 11.19], [-11.63, 6.71, 12.12], [-9.3, 5.37, 14.09], [-11.63, 6.71, 15.02], [-11.63, 4.03, 16.87], [-9.3, 5.37, 18.73], [-11.63, 6.71, 19.65], [-9.3, 5.37, 21.63], [-11.62, 6.7, 22.58], [-11.61, 3.9, 24.56], [-9.21, 5.24, 26.34], [-11.51, 6.6, 26.71], [-2.33, 1.35, 6.81], [-4.65, 2.69, 7.41], [-4.65, 0.0, 9.36], [-2.33, 1.34, 11.19], [-4.65, 2.69, 12.12], [-2.33, 1.34, 14.09], [-4.65, 2.69, 15.02], [-4.65, 0.0, 16.87], [-2.33, 1.34, 18.73], [-4.65, 2.69, 19.65], [-2.33, 1.34, 21.63], [-4.65, 2.7, 22.52], [-4.65, 0.05, 24.36], [-2.22, 1.47, 26.0], [-4.88, 2.83, 26.79], [-4.65, 5.38, 6.81], [-6.98, 6.72, 7.41], [-6.97, 4.03, 9.36], [-4.65, 5.37, 11.19], [-6.98, 6.71, 12.12], [-4.65, 5.37, 14.09], [-6.98, 6.71, 15.02], [-6.98, 4.03, 16.87], [-4.65, 5.37, 18.73], [-6.98, 6.71, 19.65], [-4.65, 5.37, 21.63], [-6.98, 6.7, 22.52], [-7.11, 3.94, 24.36], [-4.85, 5.46, 25.89], [-7.09, 6.85, 27.58], [-11.63, 1.35, 6.81], [-0.0, 2.69, 7.41], [-13.95, 0.0, 9.36], [-11.63, 1.34, 11.19], [0.0, 2.69, 12.12], [-11.63, 1.34, 14.09], [0.0, 2.69, 15.02], [0.0, 0.0, 16.87], [-11.63, 1.34, 18.73], [0.0, 2.69, 19.65], [-11.63, 1.34, 21.63], [-13.95, 2.7, 22.56], [-13.93, 0.02, 24.34], [-11.79, 1.36, 26.83], [-0.24, 3.08, 27.57], [-0.0, 5.38, 6.81], [-2.33, 6.72, 7.41], [-2.32, 4.03, 9.36], [-13.96, 5.37, 11.19], [-2.33, 6.71, 12.12], [-13.96, 5.37, 14.09], [-2.33, 6.71, 15.02], [-2.33, 4.03, 16.87], [-13.96, 5.37, 18.73], [-2.33, 6.71, 19.65], [-13.96, 5.37, 21.63], [-2.32, 6.74, 22.5], [-2.34, 4.18, 24.38], [-0.04, 5.48, 26.2], [-0.2, 7.78, 27.83], [-13.36, 3.66, 50.79], [-0.6, 5.37, 50.35], [-11.31, 5.14, 50.16], [-7.6, 4.7, 50.07], [-8.62, 6.42, 49.44], [-5.55, 4.71, 49.2], [-6.54, 6.75, 48.62], [-3.24, 2.96, 48.48], [-13.67, 3.35, 48.68], [-0.87, 5.54, 48.21], [-11.61, 3.56, 47.65], [-12.64, 5.38, 46.99], [-9.17, 5.24, 47.06], [-5.7, 4.76, 47.02], [-6.61, 6.65, 46.3], [-3.41, 4.5, 46.1], [-4.6, 6.81, 45.41], [-1.15, 3.04, 45.38], [-11.64, 3.34, 45.37], [-12.66, 5.51, 44.71], [-9.53, 3.5, 44.45], [-10.55, 5.35, 43.8], [-7.09, 5.06, 43.79], [-3.64, 4.81, 43.77], [-4.67, 6.68, 43.12], [-1.54, 4.67, 42.86], [-2.55, 6.81, 42.2], [-13.06, 3.04, 42.17], [-9.6, 3.34, 42.16], [-10.62, 5.51, 41.5], [-7.48, 3.5, 41.24], [-8.5, 5.35, 40.59], [-5.04, 5.06, 40.58], [-1.6, 4.81, 40.56], [-2.63, 6.68, 39.92], [-13.45, 4.67, 39.65], [-0.51, 6.81, 39.0], [-11.02, 3.04, 38.97], [-7.55, 3.34, 38.95], [-8.57, 5.51, 38.3], [-5.44, 3.5, 38.04], [-6.46, 5.35, 37.38], [-3.0, 5.06, 37.37], [-13.51, 4.81, 37.36], [-0.58, 6.68, 36.71], [-11.41, 4.67, 36.45], [-12.42, 6.81, 35.79], [-8.97, 3.04, 35.76], [-5.51, 3.34, 35.74], [-6.53, 5.51, 35.09], [-3.4, 3.5, 34.83], [-4.42, 5.38, 34.19], [-0.91, 5.02, 34.17], [-11.5, 4.83, 34.16], [-12.6, 6.67, 33.56], [-9.49, 4.71, 33.2], [-10.41, 6.83, 32.52], [-7.01, 3.23, 32.28], [-3.53, 3.38, 32.56], [-4.4, 5.41, 31.89], [-1.23, 3.52, 31.27], [-2.38, 5.37, 30.94], [-12.77, 4.87, 30.79], [-9.48, 4.92, 30.86], [-10.35, 6.9, 30.28], [-7.53, 4.45, 29.99], [-8.28, 7.14, 29.22], [-4.78, 3.42, 29.26], [-1.37, 2.99, 29.16], [-3.24, 5.47, 28.32], [-13.36, 7.69, 50.79], [-0.6, 1.34, 50.35], [-11.31, 1.11, 50.16], [-7.6, 0.67, 50.07], [-8.62, 2.39, 49.44], [-5.55, 0.68, 49.2], [-6.54, 2.72, 48.62], [-3.24, 6.99, 48.48], [-13.67, 7.38, 48.68], [-0.87, 1.51, 48.21], [-11.61, 7.59, 47.65], [-12.64, 1.35, 46.99], [-9.17, 1.21, 47.06], [-5.7, 0.73, 47.02], [-6.61, 2.63, 46.3], [-3.41, 0.47, 46.1], [-4.6, 2.78, 45.41], [-1.15, 7.07, 45.38], [-11.64, 7.37, 45.37], [-12.66, 1.48, 44.71], [-9.53, 7.53, 44.45], [-10.55, 1.32, 43.8], [-7.09, 1.03, 43.79], [-3.64, 0.78, 43.77], [-4.67, 2.65, 43.12], [-1.54, 0.64, 42.86], [-2.55, 2.78, 42.2], [-13.06, 7.07, 42.17], [-9.6, 7.37, 42.16], [-10.62, 1.48, 41.5], [-7.48, 7.53, 41.24], [-8.5, 1.32, 40.59], [-5.04, 1.03, 40.58], [-1.6, 0.78, 40.56], [-2.63, 2.65, 39.92], [-13.45, 0.64, 39.65], [-0.51, 2.78, 39.0], [-11.02, 7.07, 38.97], [-7.55, 7.37, 38.95], [-8.57, 1.48, 38.3], [-5.44, 7.53, 38.04], [-6.46, 1.32, 37.38], [-3.0, 1.03, 37.37], [-13.51, 0.78, 37.36], [-0.58, 2.65, 36.71], [-11.41, 0.64, 36.45], [-12.42, 2.78, 35.79], [-8.97, 7.07, 35.76], [-5.51, 7.37, 35.74], [-6.53, 1.48, 35.09], [-3.4, 7.53, 34.83], [-4.41, 1.33, 34.17], [-0.88, 0.93, 34.23], [-11.53, 0.75, 34.16], [-12.67, 2.57, 33.56], [-9.43, 0.63, 33.27], [-10.49, 2.85, 32.53], [-6.93, 7.33, 32.57], [-3.45, 7.36, 32.53], [-4.4, 1.42, 31.98], [-1.36, 7.43, 31.45], [-2.36, 1.33, 31.18], [-12.76, 0.96, 31.05], [-9.46, 0.77, 30.99], [-11.03, 2.82, 30.4], [-7.43, 0.79, 30.22], [-8.45, 2.69, 29.23], [-4.96, 7.15, 29.34], [-1.47, 7.63, 29.25], [-2.86, 1.29, 28.88]], "relaxed_positions_A": [[-6.98, 1.35, 6.81], [-9.3, 2.69, 7.41], [-9.3, 0.0, 9.36], [-6.98, 1.34, 11.19], [-9.3, 2.69, 12.12], [-6.98, 1.34, 14.09], [-9.3, 2.69, 15.02], [-9.3, 0.0, 16.87], [-6.98, 1.34, 18.73], [-9.3, 2.69, 19.65], [-6.98, 1.34, 21.63], [-9.34, 2.66, 22.57], [-9.2, 7.97, 24.41], [-7.01, 1.22, 26.19], [-9.11, 2.6, 27.4], [-9.31, 5.38, 6.81], [-11.63, 6.72, 7.41], [-11.63, 4.03, 9.36], [-9.3, 5.37, 11.19], [-11.63, 6.71, 12.12], [-9.3, 5.37, 14.09], [-11.63, 6.71, 15.02], [-11.63, 4.03, 16.87], [-9.3, 5.37, 18.73], [-11.63, 6.71, 19.65], [-9.3, 5.37, 21.63], [-11.62, 6.7, 22.62], [-11.63, 3.93, 24.55], [-9.24, 5.26, 26.44], [-11.54, 6.63, 26.79], [-2.33, 1.35, 6.81], [-4.65, 2.69, 7.41], [-4.65, 0.0, 9.36], [-2.33, 1.34, 11.19], [-4.65, 2.69, 12.12], [-2.33, 1.34, 14.09], [-4.65, 2.69, 15.02], [-4.65, 0.0, 16.87], [-2.33, 1.34, 18.73], [-4.65, 2.69, 19.65], [-2.33, 1.34, 21.63], [-4.65, 2.7, 22.55], [-4.65, 0.05, 24.36], [-2.25, 1.47, 26.06], [-4.9, 2.84, 26.85], [-4.65, 5.38, 6.81], [-6.98, 6.72, 7.41], [-6.97, 4.03, 9.36], [-4.65, 5.37, 11.19], [-6.98, 6.71, 12.12], [-4.65, 5.37, 14.09], [-6.98, 6.71, 15.02], [-6.98, 4.03, 16.87], [-4.65, 5.37, 18.73], [-6.98, 6.71, 19.65], [-4.65, 5.37, 21.63], [-6.98, 6.69, 22.54], [-7.11, 3.95, 24.38], [-4.84, 5.46, 25.94], [-7.05, 6.83, 27.6], [-11.63, 1.35, 6.81], [-0.0, 2.69, 7.41], [-13.95, 0.0, 9.36], [-11.63, 1.34, 11.19], [0.0, 2.69, 12.12], [-11.63, 1.34, 14.09], [0.0, 2.69, 15.02], [0.0, 0.0, 16.87], [-11.63, 1.34, 18.73], [0.0, 2.69, 19.65], [-11.63, 1.34, 21.63], [-13.95, 2.7, 22.58], [-13.97, 0.01, 24.31], [-11.81, 1.39, 26.96], [-0.25, 3.09, 27.61], [-0.0, 5.38, 6.81], [-2.33, 6.72, 7.41], [-2.32, 4.03, 9.36], [-13.96, 5.37, 11.19], [-2.33, 6.71, 12.12], [-13.96, 5.37, 14.09], [-2.33, 6.71, 15.02], [-2.33, 4.03, 16.87], [-13.96, 5.37, 18.73], [-2.33, 6.71, 19.65], [-13.96, 5.37, 21.63], [-2.32, 6.74, 22.51], [-2.34, 4.17, 24.38], [-0.06, 5.5, 26.25], [-0.22, 7.81, 27.83], [-13.33, 3.67, 50.8], [-0.58, 5.39, 50.35], [-11.29, 5.15, 50.16], [-7.58, 4.72, 50.08], [-8.6, 6.43, 49.45], [-5.52, 4.72, 49.2], [-6.52, 6.76, 48.63], [-3.21, 2.98, 48.49], [-13.65, 3.37, 48.69], [-0.84, 5.55, 48.22], [-11.59, 3.57, 47.65], [-12.61, 5.39, 47.0], [-9.15, 5.25, 47.07], [-5.67, 4.77, 47.02], [-6.59, 6.67, 46.3], [-3.39, 4.52, 46.11], [-4.57, 6.83, 45.42], [-1.12, 3.06, 45.39], [-11.61, 3.35, 45.37], [-12.63, 5.52, 44.72], [-9.5, 3.51, 44.46], [-10.52, 5.36, 43.81], [-7.06, 5.07, 43.79], [-3.62, 4.82, 43.78], [-4.64, 6.69, 43.13], [-1.51, 4.68, 42.87], [-2.53, 6.83, 42.21], [-13.03, 3.06, 42.18], [-9.57, 3.35, 42.17], [-10.59, 5.52, 41.51], [-7.46, 3.51, 41.25], [-8.48, 5.36, 40.6], [-5.02, 5.07, 40.59], [-1.57, 4.82, 40.57], [-2.6, 6.69, 39.92], [-13.42, 4.68, 39.66], [-0.48, 6.83, 39.0], [-10.99, 3.06, 38.97], [-7.53, 3.35, 38.96], [-8.55, 5.52, 38.3], [-5.41, 3.51, 38.04], [-6.44, 5.36, 37.39], [-2.97, 5.07, 37.38], [-13.49, 4.82, 37.36], [-0.56, 6.69, 36.72], [-11.38, 4.68, 36.45], [-12.4, 6.83, 35.8], [-8.95, 3.06, 35.77], [-5.48, 3.35, 35.75], [-6.5, 5.52, 35.1], [-3.37, 3.51, 34.84], [-4.39, 5.38, 34.23], [-0.89, 5.05, 34.23], [-11.47, 4.85, 34.18], [-12.56, 6.67, 33.56], [-9.46, 4.71, 33.18], [-10.4, 6.85, 32.52], [-6.99, 3.23, 32.31], [-3.52, 3.38, 32.59], [-4.4, 5.43, 31.91], [-1.23, 3.52, 31.3], [-2.37, 5.38, 30.98], [-12.75, 4.86, 30.84], [-9.46, 4.94, 30.87], [-10.34, 6.89, 30.25], [-7.53, 4.47, 29.98], [-8.24, 7.12, 29.25], [-4.75, 3.43, 29.3], [-1.38, 2.98, 29.2], [-3.21, 5.46, 28.34], [-13.33, 7.7, 50.8], [-0.58, 1.36, 50.35], [-11.29, 1.12, 50.16], [-7.58, 0.69, 50.08], [-8.6, 2.4, 49.45], [-5.52, 0.69, 49.2], [-6.52, 2.73, 48.63], [-3.21, 7.01, 48.49], [-13.65, 7.4, 48.69], [-0.84, 1.53, 48.22], [-11.59, 7.6, 47.65], [-12.61, 1.36, 47.0], [-9.15, 1.22, 47.07], [-5.67, 0.74, 47.02], [-6.59, 2.64, 46.3], [-3.39, 0.49, 46.11], [-4.57, 2.8, 45.42], [-1.12, 7.08, 45.39], [-11.61, 7.38, 45.37], [-12.63, 1.5, 44.72], [-9.5, 7.54, 44.46], [-10.52, 1.33, 43.81], [-7.06, 1.05, 43.79], [-3.62, 0.79, 43.78], [-4.64, 2.66, 43.13], [-1.51, 0.65, 42.87], [-2.53, 2.8, 42.21], [-13.03, 7.08, 42.18], [-9.57, 7.38, 42.17], [-10.59, 1.5, 41.51], [-7.46, 7.54, 41.25], [-8.48, 1.33, 40.6], [-5.02, 1.05, 40.59], [-1.57, 0.79, 40.57], [-2.6, 2.66, 39.92], [-13.42, 0.65, 39.66], [-0.48, 2.8, 39.0], [-10.99, 7.08, 38.97], [-7.53, 7.38, 38.96], [-8.55, 1.5, 38.3], [-5.41, 7.54, 38.04], [-6.44, 1.33, 37.39], [-2.97, 1.05, 37.38], [-13.49, 0.79, 37.36], [-0.56, 2.66, 36.72], [-11.38, 0.65, 36.45], [-12.4, 2.8, 35.8], [-8.95, 7.08, 35.77], [-5.48, 7.38, 35.75], [-6.5, 1.5, 35.1], [-3.37, 7.54, 34.84], [-4.38, 1.34, 34.19], [-0.85, 0.95, 34.3], [-11.5, 0.76, 34.19], [-12.63, 2.57, 33.56], [-9.41, 0.64, 33.24], [-10.46, 2.86, 32.52], [-6.91, 7.34, 32.59], [-3.43, 7.36, 32.56], [-4.38, 1.43, 31.99], [-1.34, 7.43, 31.48], [-2.31, 1.32, 31.28], [-12.74, 0.98, 31.11], [-9.45, 0.77, 30.96], [-11.0, 2.81, 30.38], [-7.42, 0.8, 30.17], [-8.46, 2.71, 29.25], [-4.95, 7.11, 29.4], [-1.43, 7.65, 29.31], [-2.86, 1.28, 28.92]], "largest_force_eV_per_A": 0.033}, "notes_on_the_results": {"warnings": ["Bi₂O₂S's bare levels, and so the dipole, are those of its partly filled plane, and may be far from a real surface's. So may the line-up, where the crystals hardly bond.", "The joined cell has rearranged, moving an atom of Mg in CaMg₂Sb₂ by 2.5 Å, and another search could end elsewhere.", "The crystals have begun to react or mix, and the values include that. These atoms have lost at least half of their shortest bonds to their own crystal, and are bonded to the other: 1 Bi of Bi₂O₂S (from O to Sb).", "The comparison with measurements had no search of the whole zone, and took every spin–orbit shift from r²SCAN, so it doesn't test how the edges of Bi₂O₂S are found here."], "why_null": "Values of valence_offset_eV, conduction_offset_eV, interface_dipole_eV and alignment that aren't known to be sound are left out."}, "run_times": ["structure search with the learned potential PET-MAD and D3 (230 atoms): 486 s on 16 vCPUs (AMD EPYC).", "r²SCAN+rVV10 potentials and edges of a bulk crystal in our DFT code, 2 runs (5 to 10 atoms): 5 to 6 s each on 16 vCPUs (AMD EPYC, Intel Xeon).", "HSE06 band edges of a bulk crystal in our DFT code, 2 runs (5 to 10 atoms): 7 to 12 s each on 16 vCPUs (AMD EPYC).", "r²SCAN+rVV10 relaxation of a slab in our DFT code, 3 runs (90 to 230 atoms): 66 to 991 s each on 16 vCPUs (AMD EPYC).", "r²SCAN+rVV10 single point of a slab in our DFT code (230 atoms): 402 s on 60 vCPUs (Intel Xeon).", "r²SCAN+rVV10 single point of a slab in our DFT code, 2 runs (90 to 140 atoms): 82 to 159 s each on 16 vCPUs (AMD EPYC).", "HSE06 band edges of CaMg₂Sb₂, at listed points and over the zone, in our DFT code (5 atoms): 18 s on 16 vCPUs (AMD EPYC).", "HSE06 band edges of Bi₂O₂S, at listed points and over the zone, in our DFT code (10 atoms): 16 s on 16 vCPUs (AMD EPYC).", "HSE06 band edges of Bi₂O₂S over the zone, without and with spin–orbit coupling, each started from r²SCAN, in our DFT code (10 atoms): 203 s on 16 vCPUs (Intel Xeon)."]}